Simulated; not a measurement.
{"property": "local vibrational modes of a defect", "host": "zinc-blende GaP", "formula": "GaP", "defect": "a vacancy of P paired with an interstitial H", "symbol": "v_P–H_i", "charge": "-1", "space_group_of_the_host": "F-43m", "series": ["Local modes of an interstitial H paired with another defect, in zinc-blende GaP", "Local modes of v_P–H_i in zinc-blende GaP, by charge", "Local modes of v_P–H_i(-1) across hosts"], "method": "Every value is calculated by DFT, and not measured, in the plane-wave PAW program VASP 6.6.1, and is in the meta-GGA r²SCAN unless it's under another method's name. The cell has 64 sites, on the lattice of r²SCAN in our DFT code, with a shifted 2×2×2 k-mesh, a cutoff of 500 eV and the PAW files Ga_d_GW, H_GW and P_GW. Its charge has a uniform background, and its forces no correction for that. Each run began with a rough one in PBEsol, from neutral atoms, whose mismatch in charge can set off a BRMIX warning there. The form and spin that it starts from were the lowest at this charge in HSE06, in a search of many sites, shapes and spins in our DFT code, on an earlier build, in which this charge is stable for some Fermi levels. That leaves out states whose carrier spreads into the host's bands. Such a search misses a lower form in about 4% of cases. r²SCAN relaxed that start, and moved the light atom (H#1) by ±0.02 Å along three axes. The other force constants began as the perfect supercell's in r²SCAN, with guessed springs for new bonds. Those that a local mode needs were then calculated, by further moves along it, until at least 95% of it lay along calculated moves. That analysis is by our own code. To compare methods, r²SCAN, the screened hybrid HSE06 and the GGAs PBEsol and RPBE were each set to relax the defect in a cell of 64 sites with one k-point, and to move it there along the highest of those modes, up to three (only the highest of a degenerate set), allowing for a small change in their shape. All keep that one lattice. Each method's own would change its values. A stretch's anharmonic levels solve Schrödinger's equation on r²SCAN's curve along that mode alone. That leaves out its coupling to bends, rotation and the neighbours' own motion, which matters most for H between two atoms or in a strong hydrogen bond. There is no dispersion term, spin–orbit coupling, temperature or zero-point expansion of the lattice.", "lab_check": "For modes of H, r²SCAN passed a check against 43 measured lines, mostly stretches, in Si, Ge, III–V and II–VI compounds and oxides. Taking the anharmonic fundamental where one is given, it was 3.3% off on average and 12% at worst, and its changes between defects in one host were 15% off, with the right sign in all 61 that were over 3%. Ten of those stretches have only a harmonic value, which was 5% too high on average. With the same anharmonic shifts, HSE06 was about 4% off (mostly too high), PBEsol 6% (mostly too low) and RPBE 3%. Over both H and heavier atoms, 45 isotope shifts were 4.6% off. Most of the measured lines were read in abstracts, reviews and tables, and no mode in a gap of the host's bands was among them.", "known_error": "No larger cell was tried in this host. In silicon, a cell of this size with this k-mesh mostly gave wavenumbers up to 3% lower than one of 216 sites, and another structure for H beside Pt or Ag. Harder PAW files at 950 eV changed 115 defects' modes by 0.5% on average and 7% at most. Moving every atom changed three defects' by at most 0.2%. A mode near a band's edge can count as local in one cell and not in another, and one can be missed if it's weakly localised, above all in a gap, or if it lies mostly on a displaced neighbour. Under 1,000 cm⁻¹ HSE06's values, which come from its forces, are now and then rough. ", "definitions": "A local mode here lies outside the perfect crystal's phonon bands (over 1% above their top, or in a gap and 2.5% clear of them), and has at least 30% of its kinetic energy on the light atoms and their neighbours. The defect's other atoms may have modes of their own, which are given apart, and only where they were calculated and lie over 2% above the bands. The point group is that of the atoms within about 3 Å of the defect, to 0.05 Å. Modes that it makes degenerate are given as one, at their mean, since the cell's shape and its k-points can split them, and can lower the point group too. Wavenumbers are harmonic unless they're called anharmonic, and are for each element's commonest isotope. Whether a mode shows in infrared absorption or Raman scattering isn't calculated. A light atom's force constants and own wavenumbers are with every other atom held, along its three principal axes, and aren't lines of a spectrum. Its quartiles are those of the wavenumbers among which its kinetic energy along that axis is shared once all atoms move. Inside the host's bands these are rough, since they rest mostly on the perfect crystal's force constants, and are no sharp lines. A small v is a vacancy.", "notes": ["In the search this charge was stable over less than 0.15 eV of Fermi levels in HSE06, so it may not occur in equilibrium.", "PBEsol has no values, as by our test it relaxed to another structure, or put the unpaired electrons elsewhere.", "RPBE has no values, as by our test it relaxed to another structure, or put the unpaired electrons elsewhere."], "structure_in_r²SCAN": {"shape": "One H lies between the sites, with 1 Ga at 1.60 Å. A 4-fold site of P is empty, 1.07 Å from the H. Of the host's other atoms, these have drawn together: Ga–Ga from 3.86 to 2.76 Å.", "point_group": "Cs", "atoms_Å": {"H#1": "0.000 0.000 0.000", "Ga#2": "1.069 -0.510 1.070", "Ga#3": "-1.563 -0.282 -1.565"}, "largest_force_left_eV/Å": 0.005}, "electrons_in_r²SCAN": {"net_spin_μB": 1, "moments_in_the_atoms'_spheres_μB": {"Ga#2": 0.05, "Ga#3": 0.24}, "least_gap_within_one_spin_at_the_k_point_eV": 0.45, "energies_of_other_net_spins_above_it_unrelaxed_with_64_sites_and_one_k_point_eV": {"3 μB": 1.82}}, "top_of_the_host's_phonon_bands_in_r²SCAN": "398 cm⁻¹, from the force constants of a perfect cell of 216 sites. Those lack the long-range field of the longest longitudinal optical waves, which may lie higher, or in a gap. Without that field a gap among the optical bands can also close, and a mode in it then isn't listed.", "local_modes": [{"r²SCAN_wavenumber_cm⁻¹": 1583, "degeneracy": 1, "lies": "298% above the host's phonon bands", "motion": "It mainly stretches Ga#2–H#1.", "shares_of_its_kinetic_energy": {"H#1": 0.98}, "moves_for_a_longest_of_1": {"H#1": "-0.62 0.48 -0.62"}, "changes_of_bonds_with_those_moves": {"H#1–Ga#2": 1.0}, "direction_of_H#1's_move": "7° from a ⟨111⟩ direction", "isotopes_in_r²SCAN": [{"change": "D in place of H at H#1", "wavenumber_cm⁻¹": 1128, "shift_cm⁻¹": -454.8, "ratio_of_H's_to_D's": 1.403}], "anharmonic_in_r²SCAN": {"fundamental_cm⁻¹": "not given, as the stretch pulls on the neighbours too hard for one coordinate to describe it, which makes its harmonic value rough too", "change_in_Ga#2–H#1_in_Å_and_energy_in_eV": ["-0.367 1.309", "-0.184 0.230", "0.000 0.000", "0.184 0.106", "0.367 0.272", "0.551 0.358", "0.735 0.349", "0.918 0.325"], "notes": ["The curve turns down again within its points, towards a second well."]}, "by_method_with_64_sites_and_one_k_point_cm⁻¹": {"r²SCAN": 1586, "HSE06": 1713}, "methods'_range_as_%_of_their_mean": 7.7}, {"r²SCAN_wavenumber_cm⁻¹": 605, "degeneracy": 1, "lies": "52% above the host's phonon bands", "motion": "H#1 moves across its bond to Ga#2: a bend, or wag.", "shares_of_its_kinetic_energy": {"H#1": 0.93}, "moves_for_a_longest_of_1": {"H#1": "0.71 0.00 -0.71"}, "direction_of_H#1's_move": "0° from a ⟨110⟩ direction", "isotopes_in_r²SCAN": [{"change": "D in place of H at H#1", "wavenumber_cm⁻¹": 452, "shift_cm⁻¹": -153.3, "ratio_of_H's_to_D's": 1.339}], "by_method_with_64_sites_and_one_k_point_cm⁻¹": {"r²SCAN": 616, "HSE06": 586}, "methods'_range_as_%_of_their_mean": 5.0}, {"r²SCAN_wavenumber_cm⁻¹": 527, "degeneracy": 1, "lies": "32% above the host's phonon bands", "motion": "H#1 moves across its bond to Ga#2: a bend, or wag.", "shares_of_its_kinetic_energy": {"H#1": 0.92, "Ga#2": 0.03}, "moves_for_a_longest_of_1": {"H#1": "-0.33 -0.89 -0.33"}, "changes_of_bonds_with_those_moves": {"H#1–Ga#2": 0.17}, "direction_of_H#1's_move": "27° from a ⟨111⟩ direction", "isotopes_in_r²SCAN": [{"change": "D in place of H at H#1", "no_value": "It then mixes with other modes, or no longer counts as local."}], "note": "In a cell of 64 sites with one k-point it changed its shape, or by over 6%, so its value is less sure, and the methods aren't compared on it."}], "light_atoms_in_r²SCAN": [{"atom": "H#1", "neighbours_Å": {"Ga#2": 1.596}, "principal_axes": [{"axis": "-0.62 0.48 -0.62", "force_constant_eV/Å²": 9.15, "own_wavenumber_cm⁻¹": 1571, "quartiles_cm⁻¹": [1580, 1580, 1580]}, {"axis": "0.71 0.00 -0.71", "force_constant_eV/Å²": 1.29, "own_wavenumber_cm⁻¹": 590, "quartiles_cm⁻¹": [610, 610, 610]}, {"axis": "0.34 0.88 0.34", "force_constant_eV/Å²": 0.97, "own_wavenumber_cm⁻¹": 510, "quartiles_cm⁻¹": [530, 530, 530]}], "harmonic_zero_point_energy_saved_by_D_meV": 48}], "bonds_by_method_with_64_sites_and_one_k_point_Å": {"H#1–Ga#2": {"r²SCAN": 1.599, "HSE06": 1.583}}, "host_crystal": {"primitive_cell_Å": ["2.7260 -2.7260 0.0000", "-2.7260 0.0000 -2.7260", "2.7260 2.7260 0.0000"], "supercell_matrices": {"64 sites": [[-2, -4, -2], [-2, 0, 2], [-2, 0, -2]]}}, "run_times": ["r²SCAN relaxation, force constants and local modes, in VASP, in the small cell, on a 2×2×2 k-mesh (64 atoms): 8,857 s on 32 vCPUs (AMD EPYC).", "r²SCAN relaxation and displacements, in VASP, in the small cell (64 atoms): 1,669 s on 16 vCPUs (Intel Xeon).", "HSE06 relaxation and displacements, in VASP, in the small cell (64 atoms): 4,810 s on 32 vCPUs (AMD EPYC).", "PBEsol relaxation and displacements, in VASP, in the small cell (64 atoms): 1,856 s on 16 vCPUs (Intel Xeon).", "RPBE relaxation and displacements, in VASP, in the small cell (64 atoms): 1,569 s on 16 vCPUs (AMD EPYC).", "r²SCAN single point at another spin, in VASP, in the small cell (64 atoms): 254 s on 16 vCPUs (AMD EPYC)."]}